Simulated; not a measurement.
{"formula": "Fr2NaIrF6", "space_group": "Fm-3m", "property": "orbital make-up of the electronic states", "method": {"name": "r²SCAN, with Löwdin's projections of the states", "program": "our DFT code", "known_error": "In our tests on 61 crystals, our DFT code and VASP agreed within 0.05 eV on a centre and 1 point on a share nine times in ten, but another choice of orbitals often changes a share by 10 to 60% of itself, and typically moves a centre by 0.1 eV, or by 0.3 for an early metal's d and 0.7 for a metal's p."}, "notes": ["Our DFT code projects the states on free atoms' orbitals, made orthogonal by Löwdin's method, and our own script averages over energy, so counts and shares are approximate.", "A shell's centre is the mean energy of the middle 80% of its filled states, over all its element's atoms, and its marks are the means around their 10% and 90% points. Its count includes its share of the bonds, so a formally empty shell has one too.", "What a shell has below the lowest energy that is counted, as in the 2s bands of N, O and F, is left out, so its count can be short.", "Energies are from the valence-band top, and states are counted down to −12 eV. A shell may have gaps between its marks, so its centre is a mean and needn't be a level. Weight in a distant band can pull a mark far out, and the centre too.", "The shares of the highest filled and the lowest empty state are means over any states that are degenerate with them. Those within 0.3 eV can differ, since a flatter band nearby can outweigh that state.", "The rest of the states lies in shells that aren't named, such as most elements' outer s, or in no orbital, as between the atoms. Most metals' empty p shells aren't projected on, so their neighbours' counts and shares take in part of that weight.", "These states are calculated without spin–orbit coupling, which would split Ir 5d.", "The remaining notes are on the crystal's structure and ground state.", "Nearly all the compounds of Fr from which the hull is built are copies of like elements' compounds, so a missing competing phase is likelier than usual.", "In our tests on compounds of Rh, Ir, Pd, Pt or Au with oxygen or a halogen, the gap in r²SCAN was typically 30 to 50% narrower than HSE06's, which may itself be too wide.", "With spin–orbit coupling a gap in r²SCAN is usually too narrow, so it needn't be nearer the real one than the gap without."], "structure": {"cell": {"a": 8.887}, "sites": [["Fr", "8c", 0.25, 0.25, 0.25], ["Na", "4a", 0, 0, 0], ["Ir", "4b", 0.5, 0.5, 0.5], ["F", "24e", 0.271, 0, 0]], "relaxed_in": "r²SCAN", "starting_structure": "a guess, made by putting other elements into another crystal's structure, with its cell estimated from like compounds, by learned potentials and a fit to DFT's volumes"}, "values": {"filled_shells": {"Ir 5d": {"electrons_per_atom": 7.0, "centre_eV": -1.72, "lower_mark_eV": -6.4, "upper_mark_eV": 0.0}, "F 2p": {"electrons_per_atom": 5.7, "centre_eV": -4.62, "lower_mark_eV": -6.5, "upper_mark_eV": -3.2}}, "shares_within_0.3_eV_of_the_valence_band_top_percent": {"Ir 5d": 76, "F 2p": 23, "the rest": 1}, "shares_within_0.3_eV_of_the_conduction_band_bottom_percent": {"Ir 5d": 67, "F 2p": 22, "the rest": 11}, "shares_of_the_highest_filled_state_percent": {"Ir 5d": 76, "F 2p": 24}, "shares_of_the_lowest_empty_state_percent": {"Ir 5d": 66, "F 2p": 18, "the rest": 16}}, "ground_state": {"method": "r²SCAN", "program": "our DFT code", "energy_above_hull_meV_per_atom": 2, "magnetic_order": "none"}, "run_times": {"this_property": ["Our DFT code, r²SCAN single point with density of states (10 atoms, 5×5×5 k-mesh, 11×11×11 k-mesh for the density of states): 8 s on 16 vCPUs (Intel Xeon)."]}}